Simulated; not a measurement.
{"property": "how strain changes a point defect's energies", "host": "α-Al2O3", "formula": "Al2O3", "defect": "C on a site of Al paired with an interstitial O", "symbol": "C_Al–O_i", "method": "Plane-wave PAW DFT, in a supercell of 190 sites with one k-point away from Γ, Gaussian smearing of 0.01 eV and no symmetry, at 0 K and without vibrations, dispersion or spin–orbit coupling. Each charge starts from its own lowest site, structure and spin, which a search of many sites, rebonded shapes and random moves had found in r²SCAN and HSE06, without strain and with an older build. HSE06 relaxed the atoms to 0.005 eV/Å without strain, and to 0.01 at each strain of the series. DD-r²SCAN and r²SCAN each moved the atoms again, without strain. Each method has its own lattice and elastic constants, and its cutoff's middle is 510 eV in HSE06, 570 eV in DD-r²SCAN and 570 eV in r²SCAN. DD-r²SCAN is a dielectric-dependent global hybrid on r²SCAN, whose 32.2% of exact exchange is the inverse of r²SCAN's optical permittivity. G₀W₀ gives only the slope of the host's gap, on r²SCAN's orbitals and lattice and among 4×4×4 k-points. Each relaxed cell was searched for lower electronic states. A strained one starts from the unstrained structure and magnetic order, so another form may come lower under strain. Dipoles come from the stress less the perfect supercell's, averaged over the defect's own symmetry. Charged formation energies have Kumagai and Oba's correction, with r²SCAN's static permittivity and its slope in the strain. Their dipoles take the band edge's own slope, in place of the program's estimated offset.", "known_error": "Against measurements, and as a share of their mean size, HSE06 missed the volumes of 12 dopants in Si, Ge, GaAs and diamond by 20% on average, the pressure shifts of 16 levels in Si, Ge, GaAs and InP by 19%, and the traceless dipoles of 6 defects in Si and diamond by 26%, with every clear sign right. Most of those levels' shifts are largely the band's own. No other host was checked, and so no oxide or nitride.", "definitions": "Strain and stress are positive in tension. The conventional cell's a lies along x and its b in the plane of x and y, and tensors are listed as xx, yy, zz, yz, xz and xy. The elastic dipole is minus the formation energy's slope in the strain, with the atoms' chemical potentials fixed. The relaxation volume is that energy's slope in the pressure, where 1 Å³ is 6.24 meV/GPa. It's the crystal's change of volume at a fixed number of sites. An atom's listed neighbours are only its nearest, and may leave out bonds that are over about a tenth longer. A charged defect's values depend on where its electrons go, and have the Fermi level tied to the valence band's top unless they name the conduction band. Where a strain splits either edge, dipoles and slopes take its mean, while the series takes the highest valence state and the lowest conduction one. Under biaxial strain the crystal is a film on the named plane with a free face, and under uniaxial stress a bar along the named direction with free sides, both by linear elasticity. Slopes are for the printed orientation under each equivalent plane or direction. The series takes at each sign the one that lowers the energy most, as if the defect could turn. Each charge is oriented and turned by itself, so the difference of two charges' printed slopes needn't be a level's. The values hold only for the printed form and its copies under the host's symmetry. Any form on an unlike site or along an unlike bond wasn't strained, though it can lie close in energy and have slopes of the other sign.", "notes": ["By the search it can also take the charge -7, -5, +2 and +3, at which it wasn't strained."], "host_crystal": {"space_group": "R-3c", "a_b_c_Å": {"HSE06": [4.753, 4.753, 12.98], "DD-r²SCAN": [4.719, 4.719, 12.89], "r²SCAN": [4.759, 4.759, 12.996]}, "volume_per_atom_Å3": {"HSE06": 8.46, "DD-r²SCAN": 8.29, "r²SCAN": 8.5}, "bulk_modulus_GPa": {"HSE06": 258, "DD-r²SCAN": 277, "r²SCAN": 255}, "elastic_constants_in_HSE06_GPa": {"C11": 500, "C12": 166, "C13": 121, "C14": 21, "C24": -21, "C33": 503, "C44": 150, "C56": 21, "C66": 167}, "band_gap_eV": {"HSE06": 8.17, "DD-r²SCAN": 10.51, "r²SCAN": 7.15}, "gap_under_pressure_meV_per_GPa": {"HSE06": 51.3, "DD-r²SCAN": 50.2, "r²SCAN": 49.6, "G₀W₀": 56.8}, "dipole_to_add_per_unit_charge_for_the_conduction_band_in_HSE06_eV": [17.6, 17.6, 5.3, 0.0, 0.0, 0.0]}, "states": [{"charge": 1, "net_spin_μB": 0, "structure_in_HSE06": {"point_group_within_0.1_Å": "1", "in_words": "One C has 4 O at 1.37 to 1.40 Å, and lies 0.82 Å from a site of Al, which in the perfect crystal has 6 neighbours at a mean 1.91 Å. One O has 1 C at 1.39 Å and 1 O at 1.41 Å, and lies 0.79 Å from a site of Al, which in the perfect crystal has 6 neighbours at a mean 1.91 Å. The host's other largest moves are O by 0.44 Å, O by 0.36 Å and O by 0.36 Å.", "nearest_atoms_Å": ["C -0.22 0.50 -0.43", "O 0.22 -0.50 0.43", "O -0.63 1.50 0.40", "O -1.17 0.02 -1.33", "O 0.76 1.08 -1.26", "O -0.69 -1.56 0.58", "O 2.36 -0.14 0.64"]}, "Bader_charges_and_volumes_in_HSE06": "C +2.14 e and 2.3 Å³; O -0.55 e and 8.1 Å³; the perfect host's Al +2.59 e and 3.1 Å³; the perfect host's O -1.72 e and 12.0 Å³", "elastic_dipole_eV": {"HSE06": [19.5, 13.1, 13.9, 2.1, 0.4, -0.4], "DD-r²SCAN": [19.8, 13.5, 13.5, 2.2, 0.7, -0.3], "r²SCAN": [18.5, 13.1, 13.7, 2.2, 0.2, 0.1]}, "relaxation_volume_Å3": {"HSE06": 9.6, "DD-r²SCAN": 9.0, "r²SCAN": 9.5}, "relaxation_volume_with_the_Fermi_level_at_the_conduction_band_Å3": {"HSE06": 17.8, "DD-r²SCAN": 17.0, "r²SCAN": 17.4}, "slopes_of_the_formation_energy": {"meV_per_%_of_biaxial_strain": {"(0 0 1)": {"HSE06": -259, "DD-r²SCAN": -268, "r²SCAN": -252}}, "meV_per_%_of_strain_under_uniaxial_stress": {"[1 0 0]": {"HSE06": -129, "DD-r²SCAN": -131, "r²SCAN": -120}, "[0 1 0]": {"HSE06": -77, "DD-r²SCAN": -80, "r²SCAN": -73}, "[1 1 0]": {"HSE06": -67, "DD-r²SCAN": -72, "r²SCAN": -74}}}}, {"charge": -1, "net_spin_μB": 0, "structure_in_HSE06": {"point_group_within_0.1_Å": "1", "in_words": "One C lies between the sites, with 1 O at 1.16 Å and 2 O at 1.34 to 1.39 Å. One O has 1 C at 1.16 Å, and lies 0.64 Å from a site of Al, which in the perfect crystal has 6 neighbours at a mean 1.91 Å. The host's other largest moves are O by 0.57 Å, O by 0.47 Å and O by 0.46 Å.", "nearest_atoms_Å": ["O -0.48 0.16 -0.29", "C 0.48 -0.16 0.29", "O 1.66 0.14 -0.26", "O 0.52 -0.95 1.42", "O -1.26 -1.77 -0.59", "O -1.47 2.01 -0.51"]}, "Bader_charges_and_volumes_in_HSE06": "C +2.25 e and 2.5 Å³; O -1.19 e and 9.9 Å³", "elastic_dipole_eV": {"HSE06": [27.9, 35.7, 10.2, 6.2, 3.6, 1.7], "DD-r²SCAN": [29.3, 37.5, 10.2, 6.4, 3.6, 1.7], "r²SCAN": [27.6, 35.3, 9.3, 6.2, 3.4, 1.7]}, "relaxation_volume_Å3": {"HSE06": 15.0, "DD-r²SCAN": 14.6, "r²SCAN": 14.8}, "relaxation_volume_with_the_Fermi_level_at_the_conduction_band_Å3": {"HSE06": 6.8, "DD-r²SCAN": 6.5, "r²SCAN": 6.9}, "slopes_of_the_formation_energy": {"meV_per_%_of_biaxial_strain": {"(0 0 1)": {"HSE06": -587, "DD-r²SCAN": -619, "r²SCAN": -585}}, "meV_per_%_of_strain_under_uniaxial_stress": {"[1 0 0]": {"HSE06": -144, "DD-r²SCAN": -153, "r²SCAN": -144}, "[0 1 0]": {"HSE06": -223, "DD-r²SCAN": -237, "r²SCAN": -223}, "[1 1 0]": {"HSE06": -250, "DD-r²SCAN": -264, "r²SCAN": -251}}}}, {"charge": -3, "net_spin_μB": 0, "structure_in_HSE06": {"point_group_within_0.1_Å": "1", "in_words": "One C has 2 O at 1.23 to 1.27 Å and 1 Al at 1.86 Å, and lies 0.60 Å from a site of O, which in the perfect crystal has 4 neighbours at a mean 1.91 Å. One O has 1 C at 1.27 Å and 2 Al at 1.83 to 1.93 Å, and lies 0.69 Å from a site of O, which in the perfect crystal has 4 neighbours at a mean 1.91 Å. One O lies between the sites, with 1 C at 1.23 Å and 2 Al at 1.93 to 2.02 Å. A site of Al, which in the perfect crystal has 6 neighbours at a mean 1.91 Å, is empty, with 1 C at 1.73 Å and 6 O at 2.00 to 2.32 Å from its middle. The host's other largest moves are O by 0.46 Å, Al by 0.32 Å and O by 0.30 Å.", "nearest_atoms_Å": ["O 0.34 -0.05 -1.07", "O -0.36 1.07 0.50", "C 0.46 0.22 0.16", "Al 1.99 0.14 -1.83", "Al 2.02 -0.04 1.15", "Al -0.62 1.60 -1.34", "O 0.36 -2.85 -0.48", "O -2.23 -1.03 -0.48", "Al -0.43 1.45 2.48", "O -1.20 -2.59 1.90", "O -1.42 -0.01 2.12", "O 1.14 -1.30 2.00", "O -2.31 1.51 -0.60"]}, "Bader_charges_and_volumes_in_HSE06": "C +1.12 e and 5.7 Å³; O -1.48 e and 9.9 Å³; O -1.43 e and 9.0 Å³", "elastic_dipole_eV": {"HSE06": [47.4, 40.9, 24.3, -4.9, 3.5, -3.9], "DD-r²SCAN": [49.2, 42.4, 25.7, -5.4, 3.8, -4.3], "r²SCAN": [46.9, 40.3, 23.6, -5.0, 3.4, -3.9]}, "relaxation_volume_Å3": {"HSE06": 23.1, "DD-r²SCAN": 22.4, "r²SCAN": 22.9}, "relaxation_volume_with_the_Fermi_level_at_the_conduction_band_Å3": {"HSE06": -1.6, "DD-r²SCAN": -1.8, "r²SCAN": -1.0}, "slopes_of_the_formation_energy": {"meV_per_%_of_biaxial_strain": {"(0 0 1)": {"HSE06": -766, "DD-r²SCAN": -792, "r²SCAN": -760}}, "meV_per_%_of_strain_under_uniaxial_stress": {"[1 0 0]": {"HSE06": -320, "DD-r²SCAN": -333, "r²SCAN": -320}, "[0 1 0]": {"HSE06": -292, "DD-r²SCAN": -306, "r²SCAN": -291}, "[1 1 0]": {"HSE06": -194, "DD-r²SCAN": -199, "r²SCAN": -193}}}}], "levels": [{"transition": "(+1/-1)", "above_the_valence_band_eV": {"HSE06": 3.0, "DD-r²SCAN": 4.04, "r²SCAN": 2.08}, "growth_of_its_distance_from_the_valence_band_meV_per_GPa": {"HSE06": 17, "DD-r²SCAN": 17, "r²SCAN": 17}, "growth_of_its_distance_from_the_conduction_band_meV_per_GPa": {"HSE06": 34, "DD-r²SCAN": 33, "r²SCAN": 33}}, {"transition": "(-1/-3)", "above_the_valence_band_eV": {"HSE06": 5.44, "DD-r²SCAN": 6.59, "r²SCAN": 4.6}, "growth_of_its_distance_from_the_valence_band_meV_per_GPa": {"HSE06": 25, "DD-r²SCAN": 24, "r²SCAN": 25}, "growth_of_its_distance_from_the_conduction_band_meV_per_GPa": {"HSE06": 26, "DD-r²SCAN": 26, "r²SCAN": 24}}], "agreement_of_the_methods": "Each of the defect's volumes and slopes has 3 methods. Of the 22 that aren't close to zero, they agree on every sign, and their range is a median 5% of the largest size. They agree on the order of the charges' volumes.", "series_in_HSE06": {"hydrostatic_pressure": {"volume_change_%": [-1.5, 0.0, 1.5], "pressure_GPa": [3.99, 0.0, -3.74], "band_gap_eV": [8.369, 8.17, 7.973], "charge_+1": {"change_in_formation_energy_meV": [230, 0, -236], "the_same_at_the_conduction_band_meV": [429, 0, -433], "mean_distance_from_C_to_its_4_nearest_O_Å": [1.389, 1.39, 1.391], "mean_distance_from_O_to_its_1_nearest_C_Å": [1.386, 1.39, 1.394]}, "charge_-1": {"change_in_formation_energy_meV": [358, 0, -362], "mean_distance_from_C_to_its_1_nearest_O_Å": [1.154, 1.156, 1.157], "mean_distance_from_O_to_its_1_nearest_C_Å": [1.154, 1.156, 1.157]}, "charge_-3": {"change_in_formation_energy_meV": [547, 0, -552], "mean_distance_from_C_to_its_2_nearest_O_Å": [1.25, 1.251, 1.252], "mean_distance_from_O_to_its_1_nearest_C_Å": [1.25, 1.251, 1.252]}, "(+1/-1)_above_the_valence_band_eV": [3.062, 2.998, 2.935], "(-1/-3)_above_the_valence_band_eV": [5.539, 5.444, 5.349]}, "biaxial_strain_on_(0 0 1)": {"strain_%": [-2.0, -1.0, 0.0, 1.0, 2.0], "stress_GPa": [-13.01, -6.29, 0.0, 5.88, 11.37], "volume_change_per_unit_strain": 1.52, "band_gap_eV": [8.594, 8.408, 8.17, 7.843, 7.519], "rise_of_the_valence_top_beyond_its_mean_slope_meV": [222, 88, 0, -2, -6], "charge_+1": {"change_in_formation_energy_meV": [721, 342, 0, -268, -551], "the_same_at_the_conduction_band_meV": [1145, 580, 0, -595, -1202], "mean_distance_from_C_to_its_4_nearest_O_Å": [1.388, 1.389, 1.39, 1.39, 1.391], "mean_distance_from_O_to_its_1_nearest_C_Å": [1.386, 1.388, 1.39, 1.392, 1.395]}, "charge_-1": {"change_in_formation_energy_meV": [947, 497, 0, -584, -1167], "mean_distance_from_C_to_its_1_nearest_O_Å": [1.153, 1.154, 1.156, 1.157, 1.159], "mean_distance_from_O_to_its_1_nearest_C_Å": [1.153, 1.154, 1.156, 1.157, 1.159]}, "charge_-3": {"change_in_formation_energy_meV": [780, 480, 0, -772, -1566], "mean_distance_from_C_to_its_2_nearest_O_Å": [1.249, 1.25, 1.251, 1.252, 1.253], "mean_distance_from_O_to_its_1_nearest_C_Å": [1.249, 1.25, 1.251, 1.252, 1.252]}, "(+1/-1)_above_the_valence_band_eV": [3.111, 3.075, 2.998, 2.84, 2.69], "(-1/-3)_above_the_valence_band_eV": [5.361, 5.436, 5.444, 5.351, 5.245]}, "uniaxial_stress_along_[1 0 0]_unless_another_is_named": {"strain_%": [-1.0, 0.0, 1.0], "stress_GPa": [-4.3, 0.0, 4.23], "volume_change_per_unit_strain": 0.53, "band_gap_eV": [8.242, 8.17, 8.053], "rise_of_the_valence_top_beyond_its_mean_slope_meV": [40, 0, 0], "charge_+1": {"direction": ["[1 1 0]", null, "[1 0 0]"], "change_in_formation_energy_meV": [108, 0, -138], "the_same_at_the_conduction_band_meV": [180, 0, -255], "mean_distance_from_C_to_its_4_nearest_O_Å": [1.389, 1.39, 1.389], "mean_distance_from_O_to_its_1_nearest_C_Å": [1.386, 1.39, 1.389]}, "charge_-1": {"direction": ["[1 0 0]", null, "[1 1 0]"], "change_in_formation_energy_meV": [100, 0, -252], "mean_distance_from_C_to_its_1_nearest_O_Å": [1.155, 1.156, 1.156], "mean_distance_from_O_to_its_1_nearest_C_Å": [1.155, 1.156, 1.156]}, "charge_-3": {"direction": ["[1 1 0]", null, "[1 0 0]"], "change_in_formation_energy_meV": [65, 0, -322], "mean_distance_from_C_to_its_2_nearest_O_Å": [1.251, 1.251, 1.251], "mean_distance_from_O_to_its_1_nearest_C_Å": [1.252, 1.251, 1.252]}, "(+1/-1)_above_the_valence_band_eV": [2.994, 2.998, 2.941], "(-1/-3)_above_the_valence_band_eV": [5.427, 5.444, 5.409]}}, "run_times": ["HSE06 relaxation and search for lower states of the perfect supercell, in the DFT code (190 atoms): 35 s on one H200.", "HSE06 relaxation and search for lower states, in the DFT code, 3 runs (191 atoms): 23 to 26 s each on one H200.", "HSE06 relaxations and searches for lower states under strain of the perfect supercell, in the DFT code (190 atoms): 43 s on one H100.", "HSE06 relaxations and searches for lower states under strain of the perfect supercell, in the DFT code, 3 runs (190 atoms): 38 to 74 s each on one H200.", "HSE06 relaxations and searches for lower states under strain, in the DFT code, 3 runs (191 atoms): 141 to 154 s each on one H200.", "DD-r²SCAN relaxation and search for lower states of the perfect supercell, in the DFT code (190 atoms): 36 s on one H200.", "DD-r²SCAN relaxation and search for lower states, in the DFT code, 3 runs (191 atoms): 34 s each on one H200.", "r²SCAN relaxation and search for lower states of the perfect supercell, in the DFT code (190 atoms): 118 s on 8 vCPUs (AMD EPYC).", "r²SCAN relaxation and search for lower states, in the DFT code, 3 runs (191 atoms): 114 to 246 s each on 8 vCPUs (AMD EPYC, Intel Xeon)."]}